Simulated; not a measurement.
{"series": "Adsorption of ammonia and the primary amines, RNH2, on bare C54-TiSi₂(001)", "what_changes": "the group R", "about": "These values are gathered from the members' own records, and the series may have further members that aren't given here. A pair of members is compared in the methods that have both. The methods disagree on it if two put it in opposite orders, each by more than any stated margin, and it's otherwise too close to tell if one is within that margin. Signs are counted likewise. A percentage is null where the mean size is within the margin. Agreement between methods doesn't show that they're right.", "quantities": [{"quantity": "adsorption energy, in eV", "methods_and_checks": ["Plane-wave PAW DFT, with one adsorbate in a periodic slab's cell. A learned potential proposed the poses, r²SCAN+rVV10 relaxed the best, and the other functionals took its lowest structure, which they relaxed again on metals and left as it was elsewhere, so another form may be lower in them. Each value is for the lowest structure found in which the adsorbate stays whole, counted from the clean slab and the free adsorbate, and is negative for binding. A member that reacted in every start, or in effect in its lowest structure, is missing. Reactions weren't searched for and no barrier was calculated, so a member with no remark on a lower product may be only metastable too. Members can also differ in their cell, as each one's coverage shows, and unlike surfaces in their slab's thickness and in how fully they're ended."], "members": [{"member": "NH3", "note": "0.6 per nm²; N bonded to the surface's Ti at 2.24 Å; counted from a metastable form of the clean slab; its class is unchecked against measurements", "r²SCAN+rVV10": -1.36, "rev-vdW-DF2": -1.28, "RPBE": -0.85}, {"member": "MeNH2", "note": "0.6 per nm²; N bonded to the surface's Ti at 2.24 Å; counted from a metastable form of the clean slab; its class is unchecked against measurements", "r²SCAN+rVV10": -1.51, "rev-vdW-DF2": -1.42, "RPBE": -0.85}, {"member": "EtNH2", "note": "0.6 per nm²; N bonded to the surface's Ti at 2.24 Å; counted from a metastable form of the clean slab; its class is unchecked against measurements", "r²SCAN+rVV10": -1.55, "rev-vdW-DF2": -1.47}, {"member": "tBuNH2", "note": "0.6 per nm²; N bonded to the surface's Ti at 2.28 Å; counted from a metastable form of the clean slab; its class is unchecked against measurements", "r²SCAN+rVV10": -1.5, "rev-vdW-DF2": -1.43}, {"member": "aniline", "note": "0.6 per nm²; N bonded to the surface's Ti at 2.30 Å, with 2 Si–Si and 2 Si–Ti bonds of the slab opened; counted from a metastable form of the clean slab; its class is unchecked against measurements", "r²SCAN+rVV10": -1.75, "rev-vdW-DF2": -1.62, "optB88-vdW": -1.87}], "agreement": {"margin": 0.05, "all methods": {"on_each_member's_sign": {"agree": 5, "disagree": 0}, "on_each_pair's_order": {"agree": 6, "disagree": 0, "too_close_to_tell": 4}}, "rev-vdW-DF2 against r²SCAN+rVV10": {"on_each_member's_sign": {"agree": 5, "disagree": 0}, "on_each_pair's_order": {"agree": 7, "disagree": 0, "too_close_to_tell": 3}, "mean_difference": 0.09, "mean_absolute_difference_as_percent_of_the_mean_size": 5.9, "mean_absolute_difference_in_changes_between_members_as_percent_of_their_mean_size": 15.7}, "RPBE against r²SCAN+rVV10": {"on_each_member's_sign": {"agree": 2, "disagree": 0}, "on_each_pair's_order": {"agree": 0, "disagree": 0, "too_close_to_tell": 1}, "mean_difference": 0.585, "mean_absolute_difference_as_percent_of_the_mean_size": 40.8, "mean_absolute_difference_in_changes_between_members_as_percent_of_their_mean_size": 100.0}}}]}